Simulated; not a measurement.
{"formula": "Ra(NH3)2(BH4)2", "space_group": "Pnc2", "property": "Bader charges", "method": {"name": "r²SCAN+rVV10, with Bader's analysis of the density", "program": "our DFT code", "known_error": "In our tests on over 100 crystals, our DFT code's and VASP's mean charges of an element differed by 0.01 e in the median, and by about 0.3 e at most, in perchlorates, where our DFT code's match a calculation with all the electrons."}, "notes": ["Sites are numbered by element in the order of the structure's list, and are given only where an element's atoms differ by 0.05 e or more.", "A Bader charge is not an oxidation state: in a salt it's usually smaller, and in an alloy it also counts how the atoms share the space.", "Our own script averages the atoms' charges, and gives any maximum of the density on a bond between two like atoms of a non-metal or metalloid to those atoms.", "The values leave out spin–orbit coupling.", "The remaining notes are on the crystal's structure and ground state.", "Nearly all the compounds of Ra from which the hull is built are copies of like elements' compounds, so a missing competing phase is likelier than usual.", "The gap in r²SCAN+rVV10 is typically 20 to 30% too narrow, by our tests."], "values": {"mean_charges_e": {"Ra": 1.65, "B": 1.77, "N": -1.19, "H": -0.2}, "charges_of_unlike_sites_e": {"H1": -0.65, "H2": -0.66, "H3": 0.4, "H4": -0.64, "H5": -0.65, "H6": 0.39, "H7": 0.4}, "mean_basin_volumes_Å3": {"Ra": 30.2, "B": 3.7, "N": 19.4, "H": 8.1}}, "structure": {"cell": {"a": 6.734, "b": 6.73, "c": 8.409}, "sites": [["Ra", "2a", 0, 0, 0.0093], ["B", "4c", 0.2342, 0.2452, 0.2638], ["N", "4c", 0.3162, 0.6933, 0.0126], ["H", "4c", 0.1265, 0.1439, 0.3492], ["H", "4c", 0.1264, 0.1528, 0.6781], ["H", "4c", 0.2683, 0.56, 0.055], ["H", "4c", 0.3391, 0.1459, 0.8435], ["H", "4c", 0.336, 0.1345, 0.1825], ["H", "4c", 0.3732, 0.6639, 0.9031], ["H", "4c", 0.436, 0.7689, 0.5801]], "relaxed_in": "r²SCAN+rVV10", "starting_structure": "a guess, made by putting other elements into another crystal's structure, with its cell estimated from like compounds, by learned potentials and a fit to DFT's volumes"}, "ground_state": {"method": "r²SCAN+rVV10", "program": "our DFT code", "energy_above_hull_meV_per_atom": 5, "magnetic_order": "none"}, "run_times": {"this_property": ["Our DFT code, r²SCAN+rVV10 single point with Bader charges (38 atoms, 96 k-points): 38 s on 16 vCPUs (Intel Xeon)."]}}